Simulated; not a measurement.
{"formula": "La2GeRuO8", "space_group": "C2", "property": "magnetic ground state among collinear orders", "method": {"name": "r²SCAN", "program": "dft", "known_error": "On insulators without a U in our tests, it told rightly whether a magnet has a net moment or is an antiferromagnet in 124 of 135, missed measured ordered moments by 0.4 μB on average, and gave an order to 9 of 22 that really have none. Its competing phases and elements may have used one too. Put on one zero, their energies agreed within 0.13 meV per atom in nine of ten, but about one magnetic run in fifty ended in another state."}, "notes": ["The moments are spins alone, and a site's is that within a sphere whose radius is about 0.4 of its atom's shortest bond. That holds only a third to three quarters of a 4d or 5d ion's spin.", "A label such as O1 counts that element's sites, in the structure's order."], "caution": "Some of these results are doubtful; see the notes after them.", "structure": {"cell": {"a": 7.178, "b": 11.668, "c": 5.023, "beta": 130.2}, "sites": [["La", "2a", 0, 0, 0], ["La", "2b", 0, 0.2664, 0.5], ["Ge", "2a", 0, 0.5164, 0], ["Ru", "2b", 0, 0.7232, 0.5], ["O", "4c", 0.1292, 0.8288, 0.3973], ["O", "4c", 0.1495, 0.4295, 0.9036], ["O", "4c", 0.2043, 0.5989, 0.3915], ["O", "4c", 0.2347, 0.175, 0.0744]], "relaxed_in": "r²SCAN", "starting_structure": "a guess, made by putting other elements into another crystal's structure, and relaxing or resizing it with learned potentials"}, "values": {"magnetic_order": "antiferromagnetic", "kind_of_order_is_decided_in_this_method": true, "net_moment_μB_per_formula_unit": 0.0, "site_moments_μB": {"Ru": [0.85, -0.85], "O1": [0.18, -0.18], "O4": [0.1, -0.1]}, "list_of_orders": [{"order": "the ground state's order (spins opposed in all of the Ru–Ru pairs at 5.02 Å, all at 5.50 Å and none at 6.85 Å)", "energy_meV_per_magnetic_atom": -14.3}, {"order": "spins opposed in all of the Ru–Ru pairs at 5.02 Å, all at 5.50 Å and all at 6.85 Å", "energy_meV_per_magnetic_atom": -13.6}, {"order": "spins opposed in all of the Ru–Ru pairs at 5.02 Å, none at 5.50 Å and half at 6.85 Å", "energy_meV_per_magnetic_atom": -12.6}, {"order": "spins opposed in none of the Ru–Ru pairs at 5.02 Å, all at 5.50 Å and half at 6.85 Å", "energy_meV_per_magnetic_atom": -11.9}, {"order": "parallel spins", "energy_meV_per_magnetic_atom": 0}]}, "ground_state": {"method": "r²SCAN", "program": "dft", "energy_above_hull_meV_per_atom": 20}, "notes_on_the_results": {"notes": ["By their coarse meshes of k-points, the list's energies can be several meV off.", "Spins are opposed in all of the Ru–Ru pairs at 5.02 Å and in all at 5.50 Å. The spins form alternating (001) layers, 3.8 Å apart.", "This is the lowest state found from seven collinear starts. The list's distances and energies, per Ru, are from rougher runs with fewer k-points, on the structure relaxed from parallel spins. With the full k-points, and relaxed only where that promised a gain, this state lies 14.3 meV per Ru below parallel spins. Relaxing this order promised next to no gain, so its structure is the one to which the parallel start relaxed. The list leaves out further states, from −0.8 up.", "Without a U, the gap in r²SCAN of a compound with moments on an open d shell can be several times too narrow.", "The ground state leaves out spin–orbit coupling, which is strong on Ru, and can change or remove the moments, and with them the order and any gap."]}}